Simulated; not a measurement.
{"material": "P-6m2 TaN(10-11) on P-42₁m BaSe₃(101)", "family": "metals on semiconductors and insulators", "design": {"substrate": "BaSe3", "film": "TaN P-6m2", "fit": 1}, "method": "One abrupt interface between two stoichiometric slabs in vacuum, at 0 K, with the film strained to the substrate. Indices are on the axes of each space group's standard setting. Each crystal was relaxed beforehand in r²SCAN+rVV10 in VASP. The learned potential PET-MAD ranked its faces and endings, and with D3 chose the arrangement, and but for magnetic metals and some other magnets set the film's thinning and inner displacements and each slab's far face, which DFT holds as they are. r²SCAN+rVV10 in our DFT code (PAW, 480 eV, dipole correction) relaxed up to 6 Å on each side of the interface, and the same atoms of each slab alone, for up to three pairs of endings. The values are those of the pair with the highest work of separation less the cost of its two cuts, which is the potential's less what the bare slabs gain in DFT. Band edges are those of the unstrained bulk crystals in HSE06, plus any spin–orbit shift from r²SCAN in VASP, lined up by the atoms' potentials in each slab's middle, and followed to the interface along any field there.", "check_against_measurements": {"summary": "The barriers were compared with published measurements on 249 pairs, whatever face was measured and with a pair's two barriers related by its measured gap, and were 0.45 eV off for electrons and 0.53 for holes (root mean square), with the largest misses on wide gaps. Their differences between two substrates under one metal beat predicting none, though for electrons only narrowly without the gaps of over 5 eV, but those between two metals on one substrate didn't: they were 0.44 eV off against 0.38, though 70% of those measured at 0.2 eV or more had the right sign. The works were compared with those of 62 pairs, mostly from liquid drops on ceramics or glass and then raised by 28% (the median by which the solid metals' calculated surface energies exceed their liquids' measured surface tensions), and were 0.76 J/m² too high on average, most of all on nitrides, SiC and diamond, and their differences were worse than predicting none (1.04 against 0.54 J/m²). The dipole is unchecked. Where two metals' barriers were calculated to differ by 0.65 eV or more, the measured difference was typically a third of that, so a ranking of metals is the calculation's, and may not hold in real contacts. The 25 electron barriers that were calculated at 0.6 eV or less, with 1.5 eV or more for holes, were 0.5 eV too low on average. About a fifth of the library was added after this comparison: most of its magnets, ordered alloys and semimetals, every crystal of over 24 atoms, and those with Pr, Nd or a noble gas. Eleven electron barriers with those metals, seven of them Cr's, were then 0.77 eV off, or 0.43 without Cr on BN, which was 2.2 eV too low. Three more were stopped unfinished.", "properties": {"electron barrier": {"bar": "missed, with an error in a change of substrate of 0.63 eV, against a bar of 0.40 and 1.31 for predicting no change", "least_change_taken_as_resolved": "0.65 eV"}, "hole barrier": {"bar": "missed, with an error in a change of substrate of 0.80 eV, against a bar of 0.40 and 1.71 for predicting no change", "least_change_taken_as_resolved": "0.8 eV"}}, "failed": {"a barrier's change between two metals on one substrate": "an error of 0.44 eV, against a bar of 0.40 and 0.38 for predicting no change", "work of separation": "an error in a change of 1.04 J/m², against a bar of 0.45 and 0.54 for predicting no change"}}, "known_limit": "Against measurements of liquid metals on crystals with a gap, this method's works of separation did worse than predicting no change. They are those of ideal, clean faces, and can be many times the measured ones, above all on diamond, SiC and nitrides.", "warnings": ["Nothing tests how far the two crystals would react in time, or whether this interface could be grown. Other faces, endings or oxygen contents can give very different values."], "caution": "Some of these results are doubtful; see the notes after them.", "substrate": {"formula": "BaSe3", "space_group": "P-42_1m", "lattice_lengths_A": [7.308, 7.308, 4.229], "face": "(101)", "cells_in_the_ending": 1, "outer_planes_before_relaxing": "Se, Ba at 0.6 Å, Se₂ at 1.3 Å, Se₂ at 1.8 Å", "on_the_relaxed_bare_face": "each element's outermost atom lies at a depth of 0.0 Å for Se and 0.9 Å for Ba", "hse06_gap_eV": 1.86, "r2scan_rvv10_gap_without_spin_orbit_coupling_eV": 1.33, "spin_orbit_coupling_included": true, "bare_ionisation_energy_eV": 5.14, "bare_electron_affinity_eV": 3.29}, "film": {"formula": "TaN", "space_group": "P-6m2", "lattice_lengths_A": [2.931, 2.931, 2.881], "face": "(10-11)", "cells_in_the_ending": 1, "outer_planes_before_relaxing": "Ta, N at 0.3 Å, Ta at 1.9 Å, N at 2.2 Å", "on_the_relaxed_bare_face": "each element's outermost atom lies at a depth of 0.0 Å for Ta and 0.4 Å for N", "note": "The lattice lengths are the unstrained crystal's, and the bare levels the strained film's.", "bare_work_function_eV": 4.92}, "fit": "6 cells of TaN(10-11) on 1 of BaSe₃(101), with [10-1-2] along [010], in 61.7 Å² and 140 atoms; the film is strained by −4.0% and −4.8% in the plane and +2.7% along its normal", "values": {"electron_barrier_eV": 0.7, "hole_barrier_eV": 1.16, "work_of_separation_J_per_m2": 3.6, "shortest_distance_across_A": 2.49, "interface_dipole_eV": 0.94}, "standard_errors": {}, "definitions": {"electron_barrier_eV": "The substrate's conduction edge less the Fermi level.", "hole_barrier_eV": "The Fermi level less the substrate's valence edge.", "work_of_separation_J_per_m2": "The energy to part the interface into two relaxed slabs, with the film still strained.", "shortest_distance_across_A": "The shortest distance between an atom of the substrate and one of the film.", "interface_dipole_eV": "How far joining raises the film's levels against the substrate's, from where a common vacuum level puts them."}, "search": ["the learned potential PET-MAD, with D3's dispersion, relaxed 32 placings, and has a work of separation of 3.58 J/m² for this one", "BaSe₃ ends, before relaxing and in one cell of its face, in Se, Ba at 0.6 Å, Se₂ at 1.3 Å, Se₂ at 1.8 Å", "TaN ends, before relaxing and in one cell of its face, in Ta, N at 0.3 Å, Ta at 1.9 Å, N at 2.2 Å"], "other_endings": [], "bonding": "shortest distance across 2.49 Å (Ta–Se, the film's atom first); contacts within 1.17 times their covalent radii and 0.7 Å of both atoms' shortest: Ta–Se 16.2 per nm² at 2.49–2.73 Å", "structure": {"cell_A": [[7.308, 0.0, 0.0], [0.0, 8.443, 0.0], [0.0, 0.0, 53.76]], "symbols": "Se Ba Se Se Se Se Ba Se Se Ba Se Se Se Se Ba Se Se Ba Se Se Se Se Ba Se Se Ba Se Se Se Se Ba Se Se Ba Se Se Se Se Ba Se Se Ba Se Se Se Se Ba Se Se Ba Se Se Se Se Ba Se N Ta N Ta N Ta N Ta N Ta N Ta N Ta N Ta N Ta N Ta N Ta N Ta N Ta N Ta N Ta N Ta N Ta N Ta N Ta N Ta N Ta N Ta N Ta N Ta N Ta N Ta N Ta N Ta N Ta N Ta N Ta N Ta N Ta N Ta N Ta N Ta N Ta N Ta N Ta N Ta N Ta N Ta", "substrate_atoms": 56, "positions_from_the_learned_potential_A": [[5.03, 3.91, 7.16], [3.7, 1.1, 8.11], [0.08, 0.68, 8.51], [2.34, 6.42, 8.54], [5.89, 7.32, 8.88], [3.75, 4.55, 9.04], [7.25, 4.4, 9.63], [1.4, 1.34, 10.38], [5.09, 1.93, 10.93], [3.64, 7.37, 11.54], [7.3, 7.07, 12.18], [2.25, 4.38, 12.29], [5.91, 5.19, 12.62], [3.65, 2.51, 12.74], [0.0, 2.15, 13.37], [1.4, 7.61, 14.02], [5.05, 8.29, 14.55], [3.65, 5.31, 15.2], [0.0, 4.95, 15.82], [2.26, 2.27, 15.95], [5.91, 3.07, 16.28], [3.65, 0.39, 16.4], [0.0, 0.03, 17.03], [1.4, 5.49, 17.68], [5.05, 6.17, 18.21], [3.65, 3.19, 18.86], [0.0, 2.83, 19.48], [2.26, 0.15, 19.61], [5.91, 0.95, 19.94], [3.65, 6.72, 20.06], [0.0, 6.35, 20.69], [1.4, 3.37, 21.34], [5.05, 4.06, 21.87], [3.65, 1.07, 22.52], [0.0, 0.71, 23.14], [2.26, 6.48, 23.27], [5.91, 7.28, 23.6], [3.65, 4.6, 23.72], [0.0, 4.24, 24.35], [1.4, 1.25, 25.0], [5.05, 1.94, 25.53], [3.65, 7.4, 26.18], [0.0, 7.04, 26.8], [2.19, 4.35, 27.02], [5.92, 5.16, 27.33], [3.62, 2.48, 27.39], [7.13, 1.95, 27.85], [1.52, 7.68, 28.58], [4.75, 8.43, 29.24], [3.74, 5.44, 29.77], [5.87, 5.5, 32.48], [2.16, 3.89, 32.46], [5.82, 2.28, 32.49], [2.38, 1.09, 32.51], [7.02, 8.09, 31.25], [2.4, 6.73, 32.53], [6.28, 2.49, 46.6], [0.48, 1.09, 46.34], [1.0, 2.49, 44.72], [6.22, 2.49, 44.41], [6.71, 1.09, 42.77], [0.96, 2.49, 42.46], [1.45, 1.09, 40.85], [6.67, 1.09, 40.51], [7.15, 2.49, 38.91], [1.41, 1.09, 38.57], [5.53, 1.09, 36.96], [7.1, 2.5, 36.6], [0.27, 1.08, 35.07], [1.85, 8.13, 34.6], [2.63, 3.9, 46.6], [4.14, 2.49, 46.34], [4.65, 3.9, 44.72], [2.56, 3.9, 44.41], [3.06, 2.49, 42.77], [4.62, 3.9, 42.46], [5.1, 2.49, 40.85], [3.01, 2.49, 40.51], [3.49, 3.9, 38.91], [5.06, 2.49, 38.56], [1.88, 2.49, 36.97], [3.45, 3.9, 36.6], [3.91, 2.5, 35.08], [5.5, 1.07, 34.62], [6.28, 5.31, 46.6], [0.48, 3.9, 46.34], [1.0, 5.31, 44.72], [6.22, 5.31, 44.41], [6.71, 3.9, 42.77], [0.96, 5.31, 42.46], [1.45, 3.9, 40.85], [6.67, 3.9, 40.51], [7.15, 5.31, 38.9], [1.41, 3.9, 38.56], [5.53, 3.9, 36.96], [7.1, 5.3, 36.59], [0.25, 3.9, 35.05], [1.84, 2.49, 34.57], [2.63, 6.71, 46.6], [4.14, 5.31, 46.34], [4.65, 6.71, 44.72], [2.56, 6.71, 44.41], [3.06, 5.31, 42.77], [4.62, 6.71, 42.46], [5.1, 5.31, 40.85], [3.01, 5.31, 40.51], [3.49, 6.71, 38.91], [5.06, 5.31, 38.56], [1.87, 5.31, 36.96], [3.45, 6.71, 36.61], [3.91, 5.3, 35.07], [5.48, 3.89, 34.51], [6.28, 8.12, 46.6], [0.48, 6.72, 46.34], [1.0, 8.12, 44.72], [6.22, 8.12, 44.41], [6.71, 6.71, 42.77], [0.96, 8.12, 42.46], [1.45, 6.71, 40.85], [6.67, 6.71, 40.51], [7.15, 8.12, 38.91], [1.41, 6.71, 38.56], [5.53, 6.71, 36.96], [7.11, 8.12, 36.61], [0.27, 6.72, 35.06], [1.84, 5.3, 34.57], [2.63, 1.09, 46.6], [4.14, 8.12, 46.34], [4.65, 1.09, 44.72], [2.56, 1.09, 44.41], [3.06, 8.12, 42.77], [4.62, 1.09, 42.46], [5.1, 8.12, 40.85], [3.01, 8.12, 40.51], [3.49, 1.09, 38.91], [5.06, 8.12, 38.57], [1.88, 8.12, 36.96], [3.45, 1.09, 36.61], [3.93, 8.12, 35.09], [5.5, 6.73, 34.63]], "relaxed_positions_A": [[5.03, 3.91, 7.16], [3.7, 1.1, 8.11], [0.08, 0.68, 8.51], [2.34, 6.42, 8.54], [5.89, 7.32, 8.88], [3.75, 4.55, 9.04], [7.25, 4.4, 9.63], [1.4, 1.34, 10.38], [5.09, 1.93, 10.93], [3.64, 7.37, 11.54], [7.3, 7.07, 12.18], [2.25, 4.38, 12.29], [5.91, 5.19, 12.62], [3.65, 2.51, 12.74], [0.0, 2.15, 13.37], [1.4, 7.61, 14.02], [5.05, 8.29, 14.55], [3.65, 5.31, 15.2], [0.0, 4.95, 15.82], [2.26, 2.27, 15.95], [5.91, 3.07, 16.28], [3.65, 0.39, 16.4], [0.0, 0.03, 17.03], [1.4, 5.49, 17.68], [5.05, 6.17, 18.21], [3.65, 3.19, 18.86], [0.0, 2.83, 19.48], [2.26, 0.15, 19.61], [5.91, 0.95, 19.94], [3.65, 6.72, 20.06], [0.0, 6.35, 20.69], [1.4, 3.37, 21.34], [5.05, 4.06, 21.87], [3.65, 1.07, 22.52], [0.0, 0.71, 23.14], [2.26, 6.48, 23.27], [5.91, 7.28, 23.6], [3.65, 4.6, 23.72], [0.0, 4.24, 24.35], [1.4, 1.25, 25.0], [5.05, 1.94, 25.53], [3.65, 7.4, 26.18], [0.0, 7.04, 26.8], [2.2, 4.32, 27.05], [5.94, 5.16, 27.31], [3.65, 2.43, 27.42], [7.14, 1.95, 27.86], [1.5, 7.65, 28.58], [4.72, 8.43, 29.15], [3.77, 5.43, 29.76], [5.86, 5.52, 32.48], [2.2, 3.86, 32.38], [5.84, 2.3, 32.49], [2.38, 1.11, 32.39], [6.94, 8.12, 31.25], [2.32, 6.76, 32.43], [6.27, 2.49, 46.65], [0.47, 1.09, 46.39], [0.98, 2.49, 44.76], [6.2, 2.49, 44.45], [6.69, 1.09, 42.81], [0.94, 2.49, 42.5], [1.43, 1.09, 40.89], [6.65, 1.09, 40.56], [7.14, 2.49, 38.93], [1.4, 1.09, 38.6], [5.53, 1.09, 36.99], [7.1, 2.5, 36.63], [0.26, 1.08, 35.11], [1.83, 8.13, 34.66], [2.61, 3.9, 46.65], [4.12, 2.5, 46.39], [4.63, 3.9, 44.76], [2.54, 3.9, 44.45], [3.04, 2.49, 42.81], [4.6, 3.9, 42.5], [5.09, 2.49, 40.89], [3.0, 2.49, 40.56], [3.48, 3.9, 38.93], [5.05, 2.5, 38.6], [1.88, 2.5, 36.98], [3.45, 3.9, 36.62], [3.9, 2.49, 35.09], [5.52, 1.06, 34.63], [6.27, 5.31, 46.65], [0.47, 3.9, 46.39], [0.98, 5.31, 44.76], [6.2, 5.31, 44.45], [6.69, 3.9, 42.81], [0.94, 5.31, 42.5], [1.43, 3.9, 40.89], [6.65, 3.9, 40.56], [7.14, 5.31, 38.93], [1.4, 3.9, 38.6], [5.53, 3.9, 36.98], [7.1, 5.31, 36.63], [0.25, 3.9, 35.08], [1.84, 2.49, 34.62], [2.61, 6.72, 46.65], [4.12, 5.31, 46.39], [4.63, 6.72, 44.76], [2.54, 6.72, 44.45], [3.04, 5.31, 42.81], [4.6, 6.72, 42.5], [5.09, 5.31, 40.89], [3.0, 5.31, 40.56], [3.48, 6.71, 38.93], [5.05, 5.31, 38.59], [1.88, 5.3, 36.98], [3.45, 6.71, 36.63], [3.9, 5.31, 35.08], [5.48, 3.9, 34.56], [6.27, 8.12, 46.65], [0.47, 6.72, 46.39], [0.98, 8.12, 44.76], [6.2, 8.12, 44.45], [6.69, 6.72, 42.81], [0.94, 8.12, 42.5], [1.43, 6.72, 40.89], [6.65, 6.71, 40.56], [7.14, 8.12, 38.94], [1.4, 6.71, 38.6], [5.53, 6.71, 36.99], [7.1, 8.12, 36.65], [0.27, 6.72, 35.1], [1.85, 5.3, 34.61], [2.61, 1.09, 46.65], [4.12, 8.12, 46.39], [4.63, 1.09, 44.76], [2.54, 1.09, 44.45], [3.04, 8.12, 42.81], [4.6, 1.09, 42.5], [5.09, 8.12, 40.89], [3.0, 8.12, 40.56], [3.48, 1.09, 38.93], [5.05, 8.12, 38.6], [1.88, 8.12, 36.97], [3.45, 1.09, 36.63], [3.93, 8.12, 35.1], [5.52, 6.75, 34.63]], "largest_force_eV_per_A": 0.071}, "notes_on_the_results": {"warnings": ["The joined cell has rearranged, moving an atom of Se in BaSe₃ by 2.6 Å, and another search could end elsewhere.", "The crystals have begun to react or mix, and the values include that. These atoms have lost at least half of their shortest bonds to their own crystal, and are bonded to the other: 2 Se of BaSe₃ (from Se to Ta)."]}, "run_times": ["structure search with the learned potential PET-MAD and D3 (140 atoms): 226 s on 16 vCPUs (AMD EPYC).", "r²SCAN+rVV10 potentials and edges of a bulk crystal in our DFT code (8 atoms): 6 s on 16 vCPUs (AMD EPYC).", "HSE06 band edges of a bulk crystal in our DFT code (8 atoms): 23 s on 16 vCPUs (AMD EPYC).", "r²SCAN+rVV10 relaxation of a slab in our DFT code, 3 runs (56 to 140 atoms): 87 to 400 s each on 16 vCPUs (AMD EPYC, Intel Xeon).", "r²SCAN+rVV10 single point of a slab in our DFT code, 3 runs (56 to 140 atoms): 54 to 367 s each on 16 vCPUs (AMD EPYC, Intel Xeon)."]}